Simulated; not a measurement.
{"formula": "La2In3Si", "space_group": "Pmm2", "property": "plasma frequency and Fermi velocity", "method": {"name": "r²SCAN", "program": "The DFT code and BoltzTraP2 26.3.1", "known_error": "In our tests on 28 metals, its plasma frequencies missed the measured ones by 13% in the median and were mostly too high, most of all in the magnets Fe and FeSn, at 1.7 and 2.6 times the measured."}, "notes": ["BoltzTraP2 interpolated the bands from 544 irreducible k-points. The sums over the Fermi surface are at 300 K, without spin–orbit coupling. The plasma frequency is Drude's, unscreened. All electrons are taken to have one mean free path λ, which isn't calculated. Correlations that make electrons heavier are left out."], "values": {"plasma_frequency_eV": 2.99, "rms_fermi_velocity_1e5_m_per_s": 4.68, "resistivity_times_mean_free_path_1e-16_ohm_m2": 27.5, "lowest_plasma_frequency_eV": 2.65, "highest_plasma_frequency_eV": 3.41, "resistivity_times_mean_free_path_along_best_axis_1e-16_ohm_m2": 21.6, "resistivity_times_mean_free_path_along_worst_axis_1e-16_ohm_m2": 32.2}, "structure": {"cell": {"a": 4.626, "b": 4.457, "c": 8.008}, "sites": [["La", "1a", 0, 0, 0], ["La", "1c", 0.5, 0, 0.4714], ["In", "1b", 0, 0.5, 0.3135], ["In", "1b", 0, 0.5, 0.6561], ["In", "1d", 0.5, 0.5, 0.8329], ["Si", "1d", 0.5, 0.5, 0.1561]], "relaxed_in": "r²SCAN", "starting_structure": "a guess, made by putting other elements into a known structure and scaling its cell"}, "ground_state": {"method": "r²SCAN", "program": "dft", "energy_above_hull_meV_per_atom": 63, "magnetic_order": "none"}, "notes_on_the_results": {"notes": ["The plasma frequency is 3.41 eV along a, 2.87 along c and 2.65 along b, with a root mean square of 2.99. On their own k-mesh, these sums have 0.43 states per eV and atom at the Fermi level.", "The resistivity times λ is 21.6 × 10⁻¹⁶ Ω m² along a, 31.6 along c and 32.2 along b, with a harmonic mean of 27.5."]}, "run_times": {"this_property": ["r²SCAN single point with band energies (6 atoms, 280 k-points, bands at 90 k-points): 19 s on 4 vCPUs (AMD EPYC).", "r²SCAN single point with band energies, 4 runs (6 atoms, 280 k-points): from 9 s (bands at 219 k-points) to 18 s (bands at 320 k-points) on 16 vCPUs (AMD EPYC), summing to 57 s.", "BoltzTraP2, band interpolation and Boltzmann transport, 3 runs (6 atoms, 4 bands): from 4 s (90 irreducible k-points) to 6 s (544 irreducible k-points) on 4 vCPUs (AMD EPYC), summing to 14 s.", "Together these used 17 vCPU-minutes."]}}